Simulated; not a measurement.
{"series": "Wet etching by water, helped by NH₃, with 3 further water molecules: M–H with three M′H₃ groups", "what_changes": "the elements M and M′", "about": "These values are gathered from the members' own records, and the series may have further members that aren't given here. A pair of members is compared in the methods that have both. The methods disagree on it if two put it in opposite orders, each by more than any stated margin, and it's otherwise too close to tell if one is within that margin. Signs are counted likewise. A percentage is null where the mean size is within the margin. Agreement between methods doesn't show that they're right.", "quantities": [{"quantity": "the free-energy barrier at 25 °C, in kJ/mol, as the largest rise from the separate reactants, their complex or an intermediate", "methods_and_checks": ["Each cluster is a free molecule, whose name gives the bond that breaks after a dash, or as atoms 1 and 2 of its SMILES, and one step's rate isn't a film's etch rate. The functionals' values are def2-TZVPD single points by PySCF 2.15.1, in SMD water unless another continuum is named, on B3LYP-D4's structures, which a learned potential proposed, and with B3LYP-D4's vibrations. Any CCSD(T) is Psi4 1.11's DLPNO, with MP2's correction to the basis limit and ωB97M-V's solvation. The separate reactants are the cluster alone, and the etchant with its waters, each at 1 mol/L but for water, which is pure. Every method's barrier is along the path whose top is the lowest found by ωB97M-V, though it may start from a minimum beside that path, and every method's highest free energy is on that same path, which needn't be the lowest by the other methods. These calculations missed their check against measurements. ωB97M-V's barriers are 13 kJ/mol (17%) off on average for molecules in water, and order 49 of 53 clearly different pairs rightly, but its differences are about as far off as the measured ones are large. Against films' etch rates it's 27 kJ/mol (30%) off for Si, Ge and their compounds, and 44 (54%) too low for metals' oxides. It orders only 24 of 35 clear pairs of films rightly, and wrongly makes nitride faster than silica in dilute HF, and Ge slower than Si in H₂O₂.", "Water's own path also runs in such a bath, so a barrier above water's doesn't mean that this etchant slows the step."], "members": [{"member": "Si(SiH₃)₃–H", "note": "Associative.", "ωB97M-V": 108.9, "PBE0-D3(BJ)": 95.5, "r²SCAN-D4": 88.4, "LC-ωPBE-D3(BJ)": 105.1, "ωB97M-V in C-PCM": 114.7}, {"member": "Si(GeH₃)₃–H", "note": "Associative.", "ωB97M-V": 108.3, "PBE0-D3(BJ)": 98.5, "r²SCAN-D4": 89.7, "LC-ωPBE-D3(BJ)": 105.9, "ωB97M-V in C-PCM": 108.3}, {"member": "Ge(SiH₃)₃–H", "note": "Direct.", "ωB97M-V": 147.7, "PBE0-D3(BJ)": 134.0, "r²SCAN-D4": 126.3, "LC-ωPBE-D3(BJ)": 144.9, "ωB97M-V in C-PCM": 155.7}, {"member": "Ge(GeH₃)₃–H", "note": "Direct.", "ωB97M-V": 150.2, "PBE0-D3(BJ)": 136.1, "r²SCAN-D4": 126.9, "LC-ωPBE-D3(BJ)": 146.9, "ωB97M-V in C-PCM": 159.2}], "agreement": {"margin": 4.0, "all methods": {"on_each_member's_sign": {"agree": 4, "disagree": 0}, "on_each_pair's_order": {"agree": 4, "disagree": 0, "too_close_to_tell": 2}}, "PBE0-D3(BJ) against ωB97M-V": {"on_each_member's_sign": {"agree": 4, "disagree": 0}, "on_each_pair's_order": {"agree": 4, "disagree": 0, "too_close_to_tell": 2}, "mean_difference": -12.7, "mean_absolute_difference_as_percent_of_the_mean_size": 9.9, "mean_absolute_difference_in_changes_between_members_as_percent_of_their_mean_size": 8.0}, "r²SCAN-D4 against ωB97M-V": {"on_each_member's_sign": {"agree": 4, "disagree": 0}, "on_each_pair's_order": {"agree": 4, "disagree": 0, "too_close_to_tell": 2}, "mean_difference": -20.9, "mean_absolute_difference_as_percent_of_the_mean_size": 16.3, "mean_absolute_difference_in_changes_between_members_as_percent_of_their_mean_size": 9.1}, "LC-ωPBE-D3(BJ) against ωB97M-V": {"on_each_member's_sign": {"agree": 4, "disagree": 0}, "on_each_pair's_order": {"agree": 4, "disagree": 0, "too_close_to_tell": 2}, "mean_difference": -3.07, "mean_absolute_difference_as_percent_of_the_mean_size": 2.4, "mean_absolute_difference_in_changes_between_members_as_percent_of_their_mean_size": 2.9}, "ωB97M-V in C-PCM against ωB97M-V": {"on_each_member's_sign": {"agree": 4, "disagree": 0}, "on_each_pair's_order": {"agree": 4, "disagree": 0, "too_close_to_tell": 2}, "mean_difference": 5.7, "mean_absolute_difference_as_percent_of_the_mean_size": 4.4, "mean_absolute_difference_in_changes_between_members_as_percent_of_their_mean_size": 17.8}}}, {"quantity": "the path's highest free energy above the separate reactants at 25 °C, in kJ/mol", "methods_and_checks": ["Each cluster is a free molecule, whose name gives the bond that breaks after a dash, or as atoms 1 and 2 of its SMILES, and one step's rate isn't a film's etch rate. The functionals' values are def2-TZVPD single points by PySCF 2.15.1, in SMD water unless another continuum is named, on B3LYP-D4's structures, which a learned potential proposed, and with B3LYP-D4's vibrations. Any CCSD(T) is Psi4 1.11's DLPNO, with MP2's correction to the basis limit and ωB97M-V's solvation. The separate reactants are the cluster alone, and the etchant with its waters, each at 1 mol/L but for water, which is pure. Every method's barrier is along the path whose top is the lowest found by ωB97M-V, though it may start from a minimum beside that path, and every method's highest free energy is on that same path, which needn't be the lowest by the other methods. These calculations missed their check against measurements. ωB97M-V's barriers are 13 kJ/mol (17%) off on average for molecules in water, and order 49 of 53 clearly different pairs rightly, but its differences are about as far off as the measured ones are large. Against films' etch rates it's 27 kJ/mol (30%) off for Si, Ge and their compounds, and 44 (54%) too low for metals' oxides. It orders only 24 of 35 clear pairs of films rightly, and wrongly makes nitride faster than silica in dilute HF, and Ge slower than Si in H₂O₂.", "Water's own path also runs in such a bath, so a barrier above water's doesn't mean that this etchant slows the step."], "members": [{"member": "Si(SiH₃)₃–H", "ωB97M-V": 108.9, "PBE0-D3(BJ)": 95.5, "r²SCAN-D4": 88.4, "LC-ωPBE-D3(BJ)": 105.1, "ωB97M-V in C-PCM": 114.7}, {"member": "Si(GeH₃)₃–H", "ωB97M-V": 108.3, "PBE0-D3(BJ)": 98.5, "r²SCAN-D4": 89.7, "LC-ωPBE-D3(BJ)": 105.9, "ωB97M-V in C-PCM": 108.3}, {"member": "Ge(SiH₃)₃–H", "ωB97M-V": 147.7, "PBE0-D3(BJ)": 134.0, "r²SCAN-D4": 126.3, "LC-ωPBE-D3(BJ)": 144.9, "ωB97M-V in C-PCM": 155.7}, {"member": "Ge(GeH₃)₃–H", "ωB97M-V": 150.2, "PBE0-D3(BJ)": 136.1, "r²SCAN-D4": 126.9, "LC-ωPBE-D3(BJ)": 146.9, "ωB97M-V in C-PCM": 159.2}], "agreement": {"margin": 4.0, "all methods": {"on_each_member's_sign": {"agree": 4, "disagree": 0}, "on_each_pair's_order": {"agree": 4, "disagree": 0, "too_close_to_tell": 2}}, "PBE0-D3(BJ) against ωB97M-V": {"on_each_member's_sign": {"agree": 4, "disagree": 0}, "on_each_pair's_order": {"agree": 4, "disagree": 0, "too_close_to_tell": 2}, "mean_difference": -12.7, "mean_absolute_difference_as_percent_of_the_mean_size": 9.9, "mean_absolute_difference_in_changes_between_members_as_percent_of_their_mean_size": 8.0}, "r²SCAN-D4 against ωB97M-V": {"on_each_member's_sign": {"agree": 4, "disagree": 0}, "on_each_pair's_order": {"agree": 4, "disagree": 0, "too_close_to_tell": 2}, "mean_difference": -20.9, "mean_absolute_difference_as_percent_of_the_mean_size": 16.3, "mean_absolute_difference_in_changes_between_members_as_percent_of_their_mean_size": 9.1}, "LC-ωPBE-D3(BJ) against ωB97M-V": {"on_each_member's_sign": {"agree": 4, "disagree": 0}, "on_each_pair's_order": {"agree": 4, "disagree": 0, "too_close_to_tell": 2}, "mean_difference": -3.07, "mean_absolute_difference_as_percent_of_the_mean_size": 2.4, "mean_absolute_difference_in_changes_between_members_as_percent_of_their_mean_size": 2.9}, "ωB97M-V in C-PCM against ωB97M-V": {"on_each_member's_sign": {"agree": 4, "disagree": 0}, "on_each_pair's_order": {"agree": 4, "disagree": 0, "too_close_to_tell": 2}, "mean_difference": 5.7, "mean_absolute_difference_as_percent_of_the_mean_size": 4.4, "mean_absolute_difference_in_changes_between_members_as_percent_of_their_mean_size": 17.8}}}]}